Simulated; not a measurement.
{"film": "amorphous Ga–Zn oxide (Ga:Zn = 5:1)", "defect": "an oxygen vacancy", "series": "Oxygen vacancies in amorphous Ga–Zn oxide (Ga:Zn = 5:1), from site to site", "method": "Plane-wave PAW DFT in our DFT code, at the one k-point (¼, ¼, ¼) and at the film's own fixed lattice. r²SCAN found the structures, with the middle of a smooth cutoff at 330 eV in the searches and then at 540 eV. HSE06, DD-PBE0 and HISS are single points at those structures, at 510 eV. DD-PBE0 has 1/ε∞ = 0.309 of exact exchange, by the film's calculated ε∞, and HISS is a double range-separated hybrid. An even number of electrons was relaxed without spin, and then tested for a lower magnetic state in r²SCAN, but in the hybrids only at saddles with a narrow gap. \"HSE06, relaxed\" is no single point, but has each structure converged again in HSE06. At each charge DFT relaxed starting structures about the site, and for a full shell that stayed there a learned potential proposed more. The lowest form at the site was taken, which needn't be the lowest in the cell. Where hops were searched, it then settled, step by step, into any lower minimum that it reaches with its electrons kept, either over less than 0.2 eV or, if that minimum is no hop away, by a way no higher than its lowest hop. Values are for the settled form unless they say otherwise. A vacancy lies at that O site of the perfect film which is left over when all O are matched to those by the least movement, so it can move while trapped electrons stay on some of the same metals. An ionised one often settles at another site, and its main level then includes that move. Annealing, which wasn't done, would let an ionised one find lower sites and the glass close up further about it, and so raise its levels. A hop moves an O or H by over 1.5 Å to another site, or changes what an H is bonded to. It keeps any trapped electrons at every minimum and saddle on its way, and in r²SCAN has a barrier back of at least 0.15 eV. Its barrier is r²SCAN's highest saddle over the start, with no zero-point energy or correction for images. Where it has several, those within 0.1 eV of that one were tested too, and some lower ones, as where its prefactor is large. Its rate adds the waiting time over any of them that lengthens the wait by a quarter or more in some method. An untested one may still be the slowest. A rate is along that one way, and counts no time in any minimum but the start. A hop's end may fall further. A single hop may be undone, so these aren't the activation energies of diffusion. Climbing-image nudged elastic bands (NEBs) ran towards the likeliest neighbouring minima. A saddle was sought at each hump, and any that converged was relaxed down both sides, until saddles, or NEBs with no hump, joined the two ends, or a few rounds had run. The lowest hops found are given, with each sort of end in turn. Rates are from harmonic transition-state theory with quantum modes and no thermal expansion, times Skodje and Truhlar's tunnelling factor for a parabolic barrier. A prefactor is one saddle's rate divided by exp(−barrier/kT), so it includes the zero-point energy, which the barrier leaves out. Every method's rate has r²SCAN's prefactor, in which any other mode within 15 cm⁻¹ of zero counts as 15. The modes are the whole cell's, at the lower cutoff. Structures and charges are r²SCAN's. In, Ga and Zn count as bonded to O within 2.65, 2.35 and 2.5 Å, and to H within 2.45, 2.2 and 2.25. A bond to O is broken or made if it passes that by 0.15 Å on both sides. Coordinates are in Å from the O, the vacant site, the H or the middle of two H.", "film's_making": "The film is modelled by 8 cubic, periodic and stoichiometric cells of 174 atoms, with no surface and no hydrogen of their own. A learned potential cooled each from a melt, at 10 K/ps from 1,900 to 700 K, at no pressure. r²SCAN relaxed the cells to zero pressure, though a cube keeps a shear stress of about 1 GPa, and aged them: it put a vacancy (neutral, and +2) or a proton at each O, or a hydride beside each metal atom, relaxed, undid that and relaxed again, and kept any form that was over 0.04 eV lower with no O–O or metal–metal bond. A wider search can still find lower ones. A sputtered or ALD film isn't made so, and its structure may differ.", "known_errors": "At 34 sites r²SCAN's search was repeated with twice the effort and another seed. Of their 50 lowest barriers, 37 stayed within 0.05 eV. The rest moved by a median of 24%, and three several-fold, mostly as the defect began in another form. At the full cutoff and with opposite finite differences, 12 hops' r²SCAN prefactors moved by 0.08 of a decade (root mean square; 20%), but the harmonic approximation itself wasn't tested. Converged again in cells eight times as large, in r²SCAN at the lower cutoff, 61 barriers moved by 0.10 eV (root mean square; 12% of their mean), and most where the defect rearranges the film widely. Nine more had saddles whose filled level lay over r²SCAN's conduction edge or within 0.3 eV of it, and at least four of those ionised. Even with their electrons kept at the defect, the nine fell by 25% on average (17% in HSE06 at those structures), and two by over 75%. At the same structures, 31 r²SCAN barriers differed in VASP by 0.05 eV (root mean square; 6%). Against the RPA at the same structures, 36 barriers of defects with H were on average 12% lower in r²SCAN, and 7 to 8% in HSE06 and DD-PBE0, while HISS's scattered by 12%. For 24 of bare vacancies, the root mean square difference was 5% in HSE06 and DD-PBE0, 10% in r²SCAN and 14% in HISS. ", "lab_check": "We found no measured barrier or rate that is known to be this defect's, so these values are unchecked. Models of films' anneals and transistors' drift that were built on like calculations have missed their tests against measurements.", "cell": {"atoms": "Ga60 Zn12 O102", "side_Å": 12.77, "film's_density_g/cm³": 5.2}, "site": "cell 1, site 122 (Ga2Zn2), an O that was chosen at random, apart from its cell's others", "charges": [{"charge": "+2", "start": {"vacant_O_site_in_the_perfect_film": {"its_metals_(and_how_many_O_each_has)": "Ga at 1.87 Å (4 O), Ga at 1.87 Å (5 O), Zn at 2.18 Å (5 O), Zn at 2.47 Å (5 O)", "Bader_charge_e": -1.3, "electron's_potential_energy_over_the_mean_at_O_eV": -0.21}}, "search": "13 relaxations at neighbouring places, 15 NEBs and 19 saddles", "hops": [{"hop": "the vacancy moves", "saddles_on_the_way": 3, "film's_change": {"furthest_move": "O by 2.55 Å", "move_over_0.5_Å": "5 O, 4 Ga and 1 Zn", "bonds_broken": "6 Ga–O", "bonds_made": "4 Ga–O and 1 Zn–O"}, "saddle": {"its_unstable_mode_moves_most": "O", "moving_O's_metals": "Ga at 1.77 Å (4 O), Zn at 2.03 Å (5 O)", "atoms_within_3.5_Å_of_the_moving_O_xyz": "O 0.00 0.00 0.00; Ga -0.69 -0.96 1.31; Zn -0.38 1.99 -0.07; O 0.68 1.57 -1.89; Zn -0.29 -0.02 -2.55; Zn 2.24 1.25 -0.79; O -2.52 -0.37 1.13; O 1.46 2.15 1.12; O -0.07 -0.15 2.92; Ga 1.40 0.95 2.51; O 0.68 -1.69 -2.41; Ga -3.08 -0.02 -0.99; O -1.49 2.40 1.59; O -2.18 -0.71 -2.39; O 3.14 -0.51 -1.04; O -0.41 -2.56 2.20", "imaginary_wavenumber_cm⁻¹": 62}, "end": {"metals_about_the_emptied_site": "Ga3Zn"}, "end_over_the_start_eV": {"r²SCAN": -0.29, "HSE06": -0.36, "DD-PBE0": -0.42, "HISS": -0.57, "HSE06, relaxed": -0.35}, "barrier_eV": {"r²SCAN": 0.89, "HSE06": 0.88, "DD-PBE0": 0.84, "HISS": 0.73, "HSE06, relaxed": 0.88}, "barrier's_range_across_methods": {"eV": 0.16, "percent_of_their_mean": 18}, "zero-point_change_eV": 0.03, "rates": {"100 °C": {"prefactor_THz": 7.2, "log10_of_the_rate_per_second": {"r²SCAN": 0.9, "HSE06": 1.0, "DD-PBE0": 1.5, "HISS": 2.9, "HSE06, relaxed": 1.0}, "range_in_decades": 2.1}, "250 °C": {"prefactor_THz": 9.8, "log10_of_the_rate_per_second": {"r²SCAN": 4.4, "HSE06": 4.5, "DD-PBE0": 4.9, "HISS": 5.9, "HSE06, relaxed": 4.5}, "range_in_decades": 1.5}, "400 °C": {"prefactor_THz": 11.0, "log10_of_the_rate_per_second": {"r²SCAN": 6.4, "HSE06": 6.5, "DD-PBE0": 6.8, "HISS": 7.6, "HSE06, relaxed": 6.5}, "range_in_decades": 1.2}}}, {"hop": "the vacancy moves", "saddles_on_the_way": 4, "film's_change": {"furthest_move": "O by 2.56 Å", "move_over_0.5_Å": "7 O and 4 Ga", "bonds_broken": "9 Ga–O", "bonds_made": "8 Ga–O"}, "saddle": {"its_unstable_mode_moves_most": "O", "moving_O's_metals": "Ga at 1.83 Å (4 O), Ga at 1.85 Å (4 O)", "atoms_within_3.5_Å_of_the_moving_O_xyz": "O 0.00 0.00 0.00; Ga 0.78 -0.70 -1.50; Ga -0.95 1.52 -0.45; Ga 1.47 -1.56 1.29; O -0.68 2.10 1.32; O 1.42 -2.16 -0.50; O -0.73 -0.36 -2.55; Ga 1.05 1.65 1.96; O 1.18 -0.11 2.63; O 2.32 0.17 -1.94; O 0.15 2.76 -1.25; Ga -2.29 -1.17 -1.85; Ga 3.04 1.21 -0.62; O 0.24 -2.49 2.22; O 2.60 1.92 1.03; O -2.56 1.89 -1.28", "imaginary_wavenumber_cm⁻¹": 53}, "end": {"metals_about_the_emptied_site": "Ga4"}, "end_over_the_start_eV": {"r²SCAN": 0.63, "HSE06": 0.63, "DD-PBE0": 0.65, "HISS": 0.63, "HSE06, relaxed": 0.63}, "barrier_eV": {"r²SCAN": 1.11, "HSE06": 1.15, "DD-PBE0": 1.18, "HISS": 1.21, "HSE06, relaxed": 1.16}, "barrier's_range_across_methods": {"eV": 0.1, "percent_of_their_mean": 8}, "zero-point_change_eV": -0.04, "rates": {"100 °C": {"prefactor_THz": 91.0, "log10_of_the_rate_per_second": {"r²SCAN": -1.0, "HSE06": -1.6, "DD-PBE0": -2.0, "HISS": -2.4, "HSE06, relaxed": -1.7}, "range_in_decades": 1.3}, "250 °C": {"prefactor_THz": 85.0, "log10_of_the_rate_per_second": {"r²SCAN": 3.2, "HSE06": 2.8, "DD-PBE0": 2.5, "HISS": 2.3, "HSE06, relaxed": 2.8}, "range_in_decades": 0.9}, "400 °C": {"prefactor_THz": 83.0, "log10_of_the_rate_per_second": {"r²SCAN": 5.6, "HSE06": 5.3, "DD-PBE0": 5.0, "HISS": 4.9, "HSE06, relaxed": 5.2}, "range_in_decades": 0.7}}}, {"hop": "the vacancy moves", "saddles_on_the_way": 3, "film's_change": {"furthest_move": "O by 2.38 Å", "move_over_0.5_Å": "3 O and 3 Ga", "bonds_broken": "5 Ga–O", "bonds_made": "7 Ga–O"}, "saddle": {"its_unstable_mode_moves_most": "O", "moving_O's_metals": "Ga at 1.74 Å (3 O), Zn at 1.89 Å (4 O)", "atoms_within_3.5_Å_of_the_moving_O_xyz": "O 0.00 0.00 0.00; Ga -1.47 0.83 0.43; Zn 1.24 0.81 -1.16; O 2.23 -0.88 -1.06; O -0.77 0.43 2.65; Ga 1.02 -0.20 2.76; O -2.81 -0.36 0.89; Ga 1.70 -2.49 -0.27; O -1.73 2.55 0.06; O 0.16 -2.82 -1.47; O 2.11 2.42 -0.22; O 0.87 -2.91 1.38; Ga -1.40 -1.95 -2.31; O 2.71 0.40 2.15", "imaginary_wavenumber_cm⁻¹": 112}, "end": {"metals_about_the_emptied_site": "Ga3Zn"}, "end_over_the_start_eV": {"r²SCAN": 0.61, "HSE06": 0.62, "DD-PBE0": 0.62, "HISS": 0.65, "HSE06, relaxed": 0.62}, "barrier_eV": {"r²SCAN": 1.2, "HSE06": 1.27, "DD-PBE0": 1.31, "HISS": 1.39, "HSE06, relaxed": 1.27}, "barrier's_range_across_methods": {"eV": 0.19, "percent_of_their_mean": 15}, "zero-point_change_eV": -0.04, "rates": {"100 °C": {"prefactor_THz": 65.0, "log10_of_the_rate_per_second": {"r²SCAN": -2.4, "HSE06": -3.3, "DD-PBE0": -3.9, "HISS": -4.9, "HSE06, relaxed": -3.4}, "range_in_decades": 2.5}, "250 °C": {"prefactor_THz": 58.0, "log10_of_the_rate_per_second": {"r²SCAN": 2.2, "HSE06": 1.6, "DD-PBE0": 1.1, "HISS": 0.4, "HSE06, relaxed": 1.5}, "range_in_decades": 1.8}, "400 °C": {"prefactor_THz": 55.0, "log10_of_the_rate_per_second": {"r²SCAN": 4.8, "HSE06": 4.2, "DD-PBE0": 3.9, "HISS": 3.3, "HSE06, relaxed": 4.2}, "range_in_decades": 1.4}}}]}, {"charge": "0", "start": {"vacant_O_site_in_the_perfect_film": {"its_metals_(and_how_many_O_each_has)": "Ga at 1.87 Å (4 O), Ga at 1.87 Å (5 O), Zn at 2.18 Å (5 O), Zn at 2.47 Å (5 O)", "Bader_charge_e": -1.3, "electron's_potential_energy_over_the_mean_at_O_eV": -0.21}, "trapped_electrons": {"of_the_highest_filled_level": "Ga with 3 O has 21% (and gains 0.70 e), Ga with 3 O has 16% (and gains 0.55 e)", "closest_of_those_metals": "Ga–Ga at 2.80 Å, against 3.39 in the perfect film"}}, "search": "14 relaxations at neighbouring places, 18 NEBs and 24 saddles", "ionising": "It can give electrons to the conduction band. In r²SCAN the lowest such way found has its top 1.27 eV over the start. That is only an upper bound, and has no rate, since the band lies well over its true edge at this k-point.", "hops": [{"hop": "the vacancy moves", "saddles_on_the_way": 1, "film's_change": {"furthest_move": "O by 2.71 Å", "move_over_0.5_Å": "1 O and 1 Ga", "bonds_broken": "2 Ga–O", "bonds_made": "2 Ga–O and 1 Zn–O"}, "saddle": {"its_unstable_mode_moves_most": "O", "moving_O's_metals": "Ga at 1.95 Å (4 O), Ga at 2.05 Å (4 O), Ga at 2.05 Å (4 O), Ga at 2.06 Å (4 O)", "atoms_within_3.5_Å_of_the_moving_O_xyz": "O 0.00 0.00 0.00; Ga 1.76 -0.70 0.47; Ga -0.90 0.37 -1.80; Ga -1.65 -1.11 0.52; Ga -0.57 1.41 1.38; O -2.20 -0.85 -1.28; O 0.57 2.74 0.84; O 2.03 0.15 2.20; O -2.24 1.94 0.73; O -1.14 2.13 -2.13; O -1.25 -2.91 0.65; O 1.90 -2.28 1.48; Zn 1.82 2.75 -0.70; O -0.24 -0.17 -3.47", "imaginary_wavenumber_cm⁻¹": 246}, "end": {"trapped_electrons": {"of_the_highest_filled_level": "Ga with 3 O has 20% (and gains 0.69 e), Ga with 3 O has 17% (and gains 0.54 e)", "closest_of_those_metals": "Ga–Ga at 2.48 Å, against 3.09 in the perfect film"}, "metals_about_the_emptied_site": "Ga3"}, "end_over_the_start_eV": {"r²SCAN": -0.49, "HSE06": -0.52, "DD-PBE0": -0.53, "HISS": -0.55, "HSE06, relaxed": -0.52}, "barrier_eV": {"r²SCAN": 0.96, "HSE06": 1.2, "DD-PBE0": 1.42, "HISS": 1.73, "HSE06, relaxed": 1.19}, "barrier's_range_across_methods": {"eV": 0.77, "percent_of_their_mean": 59}, "zero-point_change_eV": -0.11, "rates": {"100 °C": {"prefactor_THz": 580.0, "log10_of_the_rate_per_second": {"HSE06": -1.4, "DD-PBE0": -4.4, "HISS": -8.6, "HSE06, relaxed": -1.4}, "range_in_decades": 7.2}, "250 °C": {"prefactor_THz": 360.0, "log10_of_the_rate_per_second": {"HSE06": 3.0, "DD-PBE0": 0.9, "HISS": -2.1, "HSE06, relaxed": 3.1}, "range_in_decades": 5.2}, "400 °C": {"prefactor_THz": 290.0, "log10_of_the_rate_per_second": {"HSE06": 5.5, "DD-PBE0": 3.8, "HISS": 1.5, "HSE06, relaxed": 5.5}, "range_in_decades": 4.0}}, "notes": ["At the saddle, in r²SCAN, the highest filled level lies over the conduction edge or within 0.3 eV of it, so in a larger cell the band may take its electrons."]}]}], "note_on_the_runs": "A run of rough relaxations has up to four, with the time of all and the steps of the longest.", "run_times": ["rough r²SCAN relaxations of a search, in our DFT code, 8 runs (173 atoms): 161 to 738 s each on 4 vCPUs (AMD EPYC).", "rough r²SCAN bands, with their saddles and descents, in our DFT code, 33 runs (173 atoms): 231 to 7,735 s each on 4 vCPUs (AMD EPYC, Intel Xeon).", "r²SCAN saddle search and single point, in our DFT code, 5 runs (173 atoms): 192 to 798 s each on 8 vCPUs (AMD EPYC, Intel Xeon).", "single points in HSE06, DD-PBE0, HISS, with the search for lower states, in our DFT code, 8 runs (173 atoms): 37 to 111 s each on one H100.", "HSE06 saddle search and single point, in our DFT code, 4 runs (173 atoms): 27 to 34 s each on one H100.", "r²SCAN relaxation and single point, in our DFT code, 4 runs (173 atoms): 164 to 497 s each on 8 vCPUs (AMD EPYC, Intel Xeon).", "HSE06 relaxation and single point, in our DFT code, 4 runs (173 atoms): 20 to 23 s each on one H100.", "the whole cell's rough r²SCAN force constants, by finite differences, in our DFT code, 6 runs (173 atoms): 173 to 217 s each on one H100."]}